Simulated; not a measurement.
{"formula": "GeSb6Te10", "space_group": "R-3m", "property": "band gap", "method": {"name": "HSE06, without phonons or spin–orbit coupling, but for the values that name the coupling", "program": "dft"}, "notes": ["The change that spin–orbit coupling makes to the gap is from HSE06 made self-consistent with it.", "The gap with the coupling is the one to compare with measurement.", "In our tests on 16 gaps under 4 eV, HSE06 with the coupling was 0.2 eV narrower than measured on average, and it can be 1 eV narrower in an ionic crystal.", "Coordinates of k are in the reciprocal axes of the conventional cell."], "caution": "Some of these results are doubtful; see the notes after them.", "structure": {"cell": {"a": 4.275, "c": 103.187}, "sites": [["Ge", "3a", 0, 0, 0], ["Sb", "6c", 0, 0, 0.236], ["Sb", "6c", 0, 0, 0.2977], ["Sb", "6c", 0, 0, 0.4691], ["Te", "6c", 0, 0, 0.052], ["Te", "6c", 0, 0, 0.1166], ["Te", "6c", 0, 0, 0.1811], ["Te", "6c", 0, 0, 0.3495], ["Te", "6c", 0, 0, 0.4142]], "relaxed_in": "r²SCAN+rVV10", "starting_structure": "a guess, made by putting other elements into another crystal's structure, and relaxing or resizing it with learned potentials"}, "values": {"band_gap_eV": 0.5, "gap_type": "direct", "valence_top_at": "zone-boundary point k = (0, 0, 1.5)", "conduction_bottom_at": "zone-boundary point k = (0, 0, 1.5)", "least_direct_gap_eV": 0.5, "band_gap_with_spin_orbit_eV": 0.06, "least_direct_gap_with_spin_orbit_eV": 0.06}, "ground_state": {"method": "r²SCAN+rVV10", "program": "dft", "energy_above_hull_meV_per_atom": 4, "band_gap_eV": 0.31, "band_gap_with_spin_orbit_eV": 0.0, "magnetic_order": "none"}, "notes_on_the_results": {"notes": ["The conduction bands are as low at a point near k = (0.08, 0, 1.22), to within 0.01 eV.", "In so narrow a gap the coupling may have inverted the bands, which this calculation doesn't check."], "on_the_method": {"known_error": "In our tests on 27 semiconductors to which it gave under 1 eV, HSE06 missed the measured gap by 0.2 eV on average."}}, "run_times": {"this_property": ["HSE06 single point with band energies (17 atoms, 49 k-points, bands at 6 k-points): 66 s on 32 vCPUs (AMD EPYC).", "HSE06 single point with band energies, 2 runs (17 atoms): 49 s (16 k-points, bands at 5 k-points) and 58 s (25 k-points, bands at 6 k-points) on 16 vCPUs (AMD EPYC).", "HSE06+SOC single point with band energies, 4 runs (17 atoms, 25 k-points): from 17 min (bands at 2 k-points) to 18 min (bands at 3 k-points) on 8 vCPUs (AMD EPYC), summing to 68 min.", "Together these used 10 vCPU-hours."]}}